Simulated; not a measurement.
{"solid": "Mo3B2", "about": "A crystal that was tested as a rival to conductors in their atomic layer deposition. It may be unstable, or no solid at these temperatures. It was relaxed from a database's structure, with no shaking. No other forms were searched, so this needn't be the lowest or the usual one.", "method": "Plane-wave PAW DFT, with no Hubbard U or spin–orbit coupling. rev-vdW-DF2 made the structures, and the other functionals are single points on those. Each energy had a search for lower electronic states, and is extrapolated to no smearing. optB88-vdW is close kin to rev-vdW-DF2, so their agreement shows little, and RPBE has no dispersion, which leaves layered and molecular crystals strained or unbound. Every functional's thermal terms come from rev-vdW-DF2's harmonic phonons (by phonopy), at a fixed volume, with no electronic, magnetic or configurational entropy. Melting, sublimation and other changes of phase are ignored.", "lab_check": "This sort of solid hasn't been checked against measurements here.", "formation_in_eV_an_atom": {"from": "solid Mo and α-boron", "static_energy": {"rev-vdW-DF2": -0.387, "r²SCAN+rVV10": -0.412, "optB88-vdW": -0.343, "RPBE": -0.384}, "agreement_on_that": "The methods agree on the sign, and range over 0.07 eV an atom, or 18% of their mean.", "enthalpy_at_298_K": {"rev-vdW-DF2": -0.398, "r²SCAN+rVV10": -0.423, "optB88-vdW": -0.355, "RPBE": -0.396}, "free_energy_at_200_°C": {"rev-vdW-DF2": -0.404, "r²SCAN+rVV10": -0.429, "optB88-vdW": -0.36, "RPBE": -0.402}, "free_energy_at_300_°C": {"rev-vdW-DF2": -0.406, "r²SCAN+rVV10": -0.431, "optB88-vdW": -0.362, "RPBE": -0.404}, "free_energy_at_400_°C": {"rev-vdW-DF2": -0.408, "r²SCAN+rVV10": -0.433, "optB88-vdW": -0.364, "RPBE": -0.406}}, "in_rev-vdW-DF2": {"space_group": "P4/mbm (127)", "volume_in_Å³_an_atom": 11.38, "shortest_distances_in_Å": {"B–B": 1.918, "B–Mo": 2.358, "Mo–Mo": 2.725}, "structure": {"cell": {"a_Å": 6.015, "b_Å": 6.015, "c_Å": 3.146, "alpha": 90.0, "beta": 90.0, "gamma": 90.0}, "fractional_positions": "B 0.1127 0.6127 0.0000; B 0.8873 0.3873 0.0000; B 0.6127 0.8873 0.0000; B 0.3873 0.1127 0.0000; Mo 0.5000 0.5000 0.0000; Mo 0.0000 0.0000 0.0000; Mo 0.6730 0.1730 0.5000; Mo 0.3270 0.8270 0.5000; Mo 0.1730 0.3270 0.5000; Mo 0.8270 0.6730 0.5000"}, "phonons": {"atoms_in_the_supercell": 40, "highest_in_cm⁻¹_with_no_LO–TO_splitting": 592, "zero_point_energy_in_eV_an_atom": 0.06, "entropy_at_298_K_in_J/K_a_mole_of_formula_units": 102.4}}, "run_times": ["rev-vdW-DF2 relaxation of a crystal (10 atoms): 10 s on 16 vCPUs (AMD EPYC).", "rev-vdW-DF2 single point, with a search for lower electronic states (10 atoms): 15 s on 16 vCPUs (AMD EPYC).", "r²SCAN+rVV10 single point, with a search for lower electronic states (10 atoms): 34 s on 16 vCPUs (AMD EPYC).", "optB88-vdW single point, with a search for lower electronic states (10 atoms): 22 s on 16 vCPUs (AMD EPYC).", "RPBE single point, with a search for lower electronic states (10 atoms): 14 s on 16 vCPUs (AMD EPYC).", "rev-vdW-DF2 forces for phonopy's finite displacements, in the DFT code (40 atoms): 62 s on 16 vCPUs (AMD EPYC)."]}